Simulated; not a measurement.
{"series": "Thermal ALD from TiCl4 and Si3H8", "what_changes": "the film or its face", "about": "These values are gathered from the members' own records, and the series may have further members that aren't given here. A pair of members is compared in the methods that have both. The methods disagree on it if two put it in opposite orders, each by more than any stated margin, and it's otherwise too close to tell if one is within that margin. Signs are counted likewise. A percentage is null where the mean size is within the margin. Agreement between methods doesn't show that they're right.", "quantities": [{"quantity": "the lowest temperature at which the film grows, limited or not, in K", "methods_and_checks": ["Our own mean-field simulations of thermal ALD on one face of the film, every 25 °C from 50 to 650 °C, with rate constants from plane-wave DFT: rev-vdW-DF2's structures and vibrations, and each functional's single points. Doses are 10 Pa of the precursor for 2 s and 100 Pa of each co-reactant for 10 s. optB88-vdW is close kin to rev-vdW-DF2, and RPBE has no dispersion, which can give a molecule a false barrier to landing. The model has only the film's own surface and buries free carbon only where a quantity says so, so it can miss the decomposition that ends a real window. It assumes that by-products never return, so that an uphill cycle can run, that a dose of Si or B limits itself, and that just one layer of a compound film can react in a cycle, and mixes freely. It also assumes that H and a co-reactant's own species don't crowd the precursor's, though in DFT's layers they do. Many windows rest on that, so a note gives rev-vdW-DF2's value with shared crowding where it differs. Each cycle has its own list of steps, whose choice can change a carbon-bearing precursor's growth hundreds of times, and decide whether there is any. A full layer can jam, since a step's products need their whole size in it, which can give a false lack of growth. Growth can be very sensitive to those sizes: making one residue 7% smaller cut one cycle's a hundredfold, and giving fragments that differ only in H their own sizes, in place of one, moved some onsets by over 200 K, in several functionals alike. Growth counts as the film's where it's near its composition, the precursor doesn't go on depositing with its residues, and no one foreign solid stays favoured, with over one atom a nm² of its foreign elements on the face, through all the doses (in unlimited growth, the precursor's) of the last cycle, or of most of the last ones where they swing. One usually is after some dose, so a real film may be impure. Growth doesn't count as self-limited where a longer dose of the precursor, or of a co-reactant with Al or Zn, was found to raise the deposit steeply, to several layers. All four functionals put every checked deposition from a halide, a carbonyl or RuO4 too far uphill, by about half of its enthalpy's mean size, so a lack of growth, or etching, may be false even where they agree. This model missed our pass mark against published processes (70% of each outcome right, and temperatures within 50 K, better than guessing their median and 75% in order). So did an earlier version, whose cases guided its changes. It ran at its own doses, on flat faces, and is fitted to no case, but wasn't built blind to any. Growth counted, self-limited or not, at any temperature that the paper tried, unless one foreign solid stayed favoured. The figures are rev-vdW-DF2's. Its new cases are too few for a pass. Of 6 processes that grew the metal, it grew it in 3, but all of those are just old cases with one more dose. In 6 that grew an oxide or a nitride, it grew no metal, but nothing else either. For 7 precursors, its temperatures of decomposition were a mean 219 K from the published ones (42% of the absolute temperature; +162 K with its sign), or 120 K (23%; +40 K) if their carbon can become graphite, against 85 K for guessing their median. Many of the published ones are only upper bounds, and one is disputed. On the old cases, which are no test of the changes, it grew the metal in 19 of the 24 that did (RPBE in 4, and rev-vdW-DF2 in 2 if every adsorbate crowds every other), and wrongly in 3 of the 11 that didn't. It was off by 78 K (16%; +58 K) in 18 lowest reported temperatures of growth, against 47 K for guessing, and by 267 K (50%; +255 K) in 8 of decomposition, or 126 K (24%; +37 K) with graphite, against 86 K. Temperatures outside 50 to 650 °C count as those ends, and without graphite 9 of the 15 precursors didn't decompose below 650 °C. Most of the processes that grew the metal burn the ligands of Ru, Rh or Ir, and none confirms the model's growth from a chloride, or of a silicide or an aluminide. The model also missed our pass mark on published processes for Co, Cu, Ni, Pt, W and four nitrides, with no silicide or aluminide among them. They were listed beforehand, but the model was then changed after runs on closely related cycles, and a few weren't calculated. In rev-vdW-DF2 it grew the metal in 13 of 15 that did (7 if every adsorbate crowds every other, and 4 in RPBE), though two of those were only a Cu precursor's own decomposition. The count stayed at 13 until more of nitrogen's steps were added, which made it 14, but that came after these results had been seen, so the gain is no test. It grew the metal in just 2 of 12 more that had been set aside as poorer tests. It grew a conducting nitride in 2 of 10 that did, and only from 450 °C. Of 28 that gave an oxide, another nitride or nothing, it wrongly grew the conductor in 11 (4 with that crowding), and nothing in 14. With O₂ or O₃ as the only co-reactant, all 12 processes of Co, Cu, Ni and W really gave oxides, but it gave the metal in 7. It was off by a mean 122 K (23% of the absolute temperature; +89 K with its sign) in 11 lowest reported temperatures of growth, most of all on the nitrides, against 79 K for guessing their median. In 11 temperatures of decomposition, many only bounds and none on Cu or Ni, it was off by 264 K (51%; +264 K), or 135 K (26%; +84 K) with graphite, against 66 K. Those figures count as 650 °C the 2 that didn't grow below that, and the 7 that didn't decompose (1 with graphite)."], "members": [{"member": "C49-TiSi₂(021)", "note": "None up to 923 K in r²SCAN+rVV10 and RPBE. With shared crowding, 648 K. ", "rev-vdW-DF2": 548.0, "optB88-vdW": 523.0}, {"member": "C54-TiSi₂(111)", "note": "None up to 923 K in rev-vdW-DF2, r²SCAN+rVV10, optB88-vdW and RPBE. Near or below the simulated amounts of Si*, DFT's layers rebuild the face or react, so their saturation is unsure, and a real face may go on reacting."}, {"member": "C54-TiSi₂(131)", "note": "None up to 923 K in r²SCAN+rVV10 and optB88-vdW. With shared crowding, 673 K. Whether the film grows up to 400 °C in rev-vdW-DF2 is reversed if a metal atom can join or leave the film with one halogen, as at a kink.", "rev-vdW-DF2": 723.0, "RPBE": 623.0}, {"member": "TiSi(210)", "note": "None up to 923 K in rev-vdW-DF2, r²SCAN+rVV10, optB88-vdW and RPBE. "}, {"member": "Ti₅Si₃(0001)", "note": "None up to 923 K in rev-vdW-DF2, r²SCAN+rVV10, optB88-vdW and RPBE. TiCl3 leaves as fast as its vapour pressure in the model allows at 200 °C in r²SCAN+rVV10. That rate is an upper bound, and the pressure can be several powers of ten off, so any etching, onset or end of growth there is unsure. Up to 400 °C the film is etched as TiCl3 in only some functionals (325 to 400 °C in RPBE), so that may be their error."}]}, {"quantity": "the width of the film's window of self-limited growth up to 400 °C, in K (25 for each temperature in it)", "methods_and_checks": ["Our own mean-field simulations of thermal ALD on one face of the film, every 25 °C from 50 to 650 °C, with rate constants from plane-wave DFT: rev-vdW-DF2's structures and vibrations, and each functional's single points. Doses are 10 Pa of the precursor for 2 s and 100 Pa of each co-reactant for 10 s. optB88-vdW is close kin to rev-vdW-DF2, and RPBE has no dispersion, which can give a molecule a false barrier to landing. The model has only the film's own surface and buries free carbon only where a quantity says so, so it can miss the decomposition that ends a real window. It assumes that by-products never return, so that an uphill cycle can run, that a dose of Si or B limits itself, and that just one layer of a compound film can react in a cycle, and mixes freely. It also assumes that H and a co-reactant's own species don't crowd the precursor's, though in DFT's layers they do. Many windows rest on that, so a note gives rev-vdW-DF2's value with shared crowding where it differs. Each cycle has its own list of steps, whose choice can change a carbon-bearing precursor's growth hundreds of times, and decide whether there is any. A full layer can jam, since a step's products need their whole size in it, which can give a false lack of growth. Growth can be very sensitive to those sizes: making one residue 7% smaller cut one cycle's a hundredfold, and giving fragments that differ only in H their own sizes, in place of one, moved some onsets by over 200 K, in several functionals alike. Growth counts as the film's where it's near its composition, the precursor doesn't go on depositing with its residues, and no one foreign solid stays favoured, with over one atom a nm² of its foreign elements on the face, through all the doses (in unlimited growth, the precursor's) of the last cycle, or of most of the last ones where they swing. One usually is after some dose, so a real film may be impure. Growth doesn't count as self-limited where a longer dose of the precursor, or of a co-reactant with Al or Zn, was found to raise the deposit steeply, to several layers. All four functionals put every checked deposition from a halide, a carbonyl or RuO4 too far uphill, by about half of its enthalpy's mean size, so a lack of growth, or etching, may be false even where they agree. This model missed our pass mark against published processes (70% of each outcome right, and temperatures within 50 K, better than guessing their median and 75% in order). So did an earlier version, whose cases guided its changes. It ran at its own doses, on flat faces, and is fitted to no case, but wasn't built blind to any. Growth counted, self-limited or not, at any temperature that the paper tried, unless one foreign solid stayed favoured. The figures are rev-vdW-DF2's. Its new cases are too few for a pass. Of 6 processes that grew the metal, it grew it in 3, but all of those are just old cases with one more dose. In 6 that grew an oxide or a nitride, it grew no metal, but nothing else either. For 7 precursors, its temperatures of decomposition were a mean 219 K from the published ones (42% of the absolute temperature; +162 K with its sign), or 120 K (23%; +40 K) if their carbon can become graphite, against 85 K for guessing their median. Many of the published ones are only upper bounds, and one is disputed. On the old cases, which are no test of the changes, it grew the metal in 19 of the 24 that did (RPBE in 4, and rev-vdW-DF2 in 2 if every adsorbate crowds every other), and wrongly in 3 of the 11 that didn't. It was off by 78 K (16%; +58 K) in 18 lowest reported temperatures of growth, against 47 K for guessing, and by 267 K (50%; +255 K) in 8 of decomposition, or 126 K (24%; +37 K) with graphite, against 86 K. Temperatures outside 50 to 650 °C count as those ends, and without graphite 9 of the 15 precursors didn't decompose below 650 °C. Most of the processes that grew the metal burn the ligands of Ru, Rh or Ir, and none confirms the model's growth from a chloride, or of a silicide or an aluminide. The model also missed our pass mark on published processes for Co, Cu, Ni, Pt, W and four nitrides, with no silicide or aluminide among them. They were listed beforehand, but the model was then changed after runs on closely related cycles, and a few weren't calculated. In rev-vdW-DF2 it grew the metal in 13 of 15 that did (7 if every adsorbate crowds every other, and 4 in RPBE), though two of those were only a Cu precursor's own decomposition. The count stayed at 13 until more of nitrogen's steps were added, which made it 14, but that came after these results had been seen, so the gain is no test. It grew the metal in just 2 of 12 more that had been set aside as poorer tests. It grew a conducting nitride in 2 of 10 that did, and only from 450 °C. Of 28 that gave an oxide, another nitride or nothing, it wrongly grew the conductor in 11 (4 with that crowding), and nothing in 14. With O₂ or O₃ as the only co-reactant, all 12 processes of Co, Cu, Ni and W really gave oxides, but it gave the metal in 7. It was off by a mean 122 K (23% of the absolute temperature; +89 K with its sign) in 11 lowest reported temperatures of growth, most of all on the nitrides, against 79 K for guessing their median. In 11 temperatures of decomposition, many only bounds and none on Cu or Ni, it was off by 264 K (51%; +264 K), or 135 K (26%; +84 K) with graphite, against 66 K. Those figures count as 650 °C the 2 that didn't grow below that, and the 7 that didn't decompose (1 with graphite)."], "members": [{"member": "C49-TiSi₂(021)", "note": "With shared crowding, 50 K. ", "r²SCAN+rVV10": 0.0, "RPBE": 0.0}, {"member": "C54-TiSi₂(111)", "note": "Near or below the simulated amounts of Si*, DFT's layers rebuild the face or react, so their saturation is unsure, and a real face may go on reacting.", "rev-vdW-DF2": 0.0, "r²SCAN+rVV10": 0.0, "optB88-vdW": 0.0, "RPBE": 0.0}, {"member": "C54-TiSi₂(131)", "note": "With shared crowding, 25 K. Whether the film grows up to 400 °C in rev-vdW-DF2 is reversed if a metal atom can join or leave the film with one halogen, as at a kink.", "rev-vdW-DF2": 0.0, "r²SCAN+rVV10": 0.0, "optB88-vdW": 0.0}, {"member": "TiSi(210)", "rev-vdW-DF2": 0.0, "r²SCAN+rVV10": 0.0, "optB88-vdW": 0.0, "RPBE": 0.0}, {"member": "Ti₅Si₃(0001)", "note": "TiCl3 leaves as fast as its vapour pressure in the model allows at 200 °C in r²SCAN+rVV10. That rate is an upper bound, and the pressure can be several powers of ten off, so any etching, onset or end of growth there is unsure. Up to 400 °C the film is etched as TiCl3 in only some functionals (325 to 400 °C in RPBE), so that may be their error.", "rev-vdW-DF2": 0.0, "r²SCAN+rVV10": 0.0, "optB88-vdW": 0.0, "RPBE": 0.0}]}]}